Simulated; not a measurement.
{"material": "P6₃/mmc MoS₂(0001) on I-42d CuInTe₂(103)", "family": "junctions of semiconductors and insulators", "design": {"substrate": "CuInTe2", "film": "MoS2", "fit": 1}, "method": "One abrupt interface between two stoichiometric slabs in vacuum, at 0 K, with the film strained to the substrate. Indices are on the axes of each space group's standard setting. Each crystal was relaxed beforehand in r²SCAN+rVV10 in VASP. The learned potential PET-MAD ranked its faces and endings, and with D3 chose the arrangement, and but for magnetic metals and some other magnets set the film's thinning and inner displacements and each slab's far face, which DFT holds as they are. r²SCAN+rVV10 in our DFT code (PAW, 480 eV, dipole correction) relaxed up to 6 Å on each side of the interface, and the same atoms of each slab alone, for up to three pairs of endings. The values are those of the pair with the highest work of separation less the cost of its two cuts, which is the potential's less what the bare slabs gain in DFT. Band edges are those of the unstrained bulk crystals in HSE06, plus any spin–orbit shift from r²SCAN in VASP, lined up by the atoms' potentials in each slab's middle, and followed to the interface along any field there.", "check_against_measurements": {"summary": "The valence offsets were compared with published measurements on 103 pairs, whatever face was measured, and the conduction offsets on 40, many of them derived from measured gaps. They were 0.91 and 0.93 eV off (root mean square). Half of the valence offsets were within 0.38 eV, but 19 missed by over 1 eV, and the worst by 3.9 eV. Sorted afterwards, those with a face that is said to be made neutral by a partly filled plane, or with a warning of a field, did no better than predicting no change, and those with a gap of over 6 eV were about 1.2 eV off. The work and the dipole are unchecked. About a fifth of the library was added after this comparison: most of its magnets, ordered alloys and semimetals, every crystal of over 24 atoms, and those with Pr, Nd or a noble gas.", "properties": {"valence offset": {"bar": "missed, with a mean error in a change of 0.92 eV, against a bar of 0.35 and 1.76 for predicting no change", "least_change_taken_as_resolved": "0.95 eV"}, "conduction offset": {"bar": "missed, with a mean error in a change of 0.70 eV, against a bar of 0.35 and 1.42 for predicting no change", "least_change_taken_as_resolved": "0.95 eV"}}}, "known_limit": "Our DFT code often warns that a k-mesh, which is shifted off Γ, lacks the crystal's symmetry. For 107 bulk crystals with that warning, the HSE06 gaps were within 0.1 eV of VASP's. Its effect on the slabs is untested.", "warnings": ["Nothing tests how far the two crystals would react in time, or whether this interface could be grown. Other faces, endings or oxygen contents can give very different values."], "caution": "Some of these results are doubtful; see the notes after them.", "substrate": {"formula": "CuInTe2", "space_group": "I-42d", "lattice_lengths_A": [6.209, 6.209, 12.407], "face": "(103)", "cells_in_the_ending": 1, "outer_planes_before_relaxing": "Cu, Te at 0.4 Å, Cu at 0.9 Å, Te at 1.4 Å", "on_the_relaxed_bare_face": "each element's outermost atom lies at a depth of 0.0 Å for Te, 1.1 Å for Cu and 2.1 Å for In", "hse06_gap_eV": 0.83, "r2scan_rvv10_gap_without_spin_orbit_coupling_eV": 0.46, "spin_orbit_coupling_included": true, "bare_ionisation_energy_eV": 5.1, "bare_electron_affinity_eV": 4.27}, "film": {"formula": "MoS2", "space_group": "P6_3/mmc", "lattice_lengths_A": [3.175, 3.175, 12.402], "face": "(0001)", "cells_in_the_ending": 1, "outer_planes_before_relaxing": "S, Mo at 1.6 Å", "on_the_relaxed_bare_face": "each element's outermost atom lies at a depth of 0.0 Å for S and 1.6 Å for Mo", "note": "The lattice lengths are the unstrained crystal's, and the bare levels the strained film's.", "hse06_gap_eV": 1.45, "r2scan_rvv10_gap_without_spin_orbit_coupling_eV": 1.01, "spin_orbit_coupling_included": true, "bare_ionisation_energy_eV": 5.72, "bare_electron_affinity_eV": 4.27}, "fit": "8 cells of MoS₂(0001) on 1 of CuInTe₂(103), with [11-20] along [010], in 69.5 Å² and 152 atoms; the film is strained by +1.8% and −2.2% in the plane and +0.8% along its normal", "values": {"valence_offset_eV": -0.7, "conduction_offset_eV": -0.08, "work_of_separation_J_per_m2": 0.26, "shortest_distance_across_A": 2.25, "interface_dipole_eV": -0.08, "alignment": "between types I and II, as the two conduction edges are nearly level"}, "standard_errors": {}, "definitions": {"valence_offset_eV": "The film's valence edge less the substrate's.", "conduction_offset_eV": "The film's conduction edge less the substrate's.", "work_of_separation_J_per_m2": "The energy to part the interface into two relaxed slabs, with the film still strained.", "shortest_distance_across_A": "The shortest distance between an atom of the substrate and one of the film.", "interface_dipole_eV": "How far joining raises the film's levels against the substrate's, from where a common vacuum level puts them."}, "search": ["the learned potential PET-MAD, with D3's dispersion, relaxed 32 placings of 2 pairs of endings, and has a work of separation of 0.28 J/m² for this one", "CuInTe₂ ends, before relaxing and in one cell of its face, in Cu, Te at 0.4 Å, Cu at 0.9 Å, Te at 1.4 Å", "MoS₂ ends, before relaxing and in one cell of its face, in S, Mo at 1.6 Å"], "other_endings": ["in the same DFT with CuInTe₂ ending in Te, In at 0.3 Å, Te at 0.7 Å, In at 1.2 Å, which ranks 0.05 J/m² behind: valence offset −0.33 eV, conduction offset +0.29 eV, dipole +0.13 eV and work of separation 0.22 J/m², with a bare ionisation energy of 5.26 eV for CuInTe₂ and S–Te nearest across (its joined cell's furthest atom, of In, moved 0.70 Å)"], "bonding": "shortest distance across 2.25 Å (S–Cu, the film's atom first); contacts within 1.17 times their covalent radii and 0.7 Å of both atoms' shortest: S–Cu 1.4 per nm² at 2.25 Å", "structure": {"cell_A": [[6.209, 0.0, 0.0], [-3.104, 11.19, 0.0], [0.0, 0.0, 61.44]], "symbols": "Te In Te In Te Cu Te Cu Te In Te In Te Cu Te Cu Te In Te In Te Cu Te Cu Te In Te In Te Cu Te Cu Te In Te In Te Cu Te Cu Te In Te In Te Cu Te Cu Te In Te In Te Cu Te Cu S Mo S S Mo S S Mo S S Mo S S Mo S S Mo S S Mo S S Mo S S Mo S S Mo S S Mo S S Mo S S Mo S S Mo S S Mo S S Mo S S Mo S S Mo S S Mo S S Mo S S Mo S S Mo S S Mo S S Mo S S Mo S S Mo S S Mo S S Mo S S Mo S S Mo S S Mo S S Mo S", "substrate_atoms": 56, "positions_from_the_learned_potential_A": [[-1.68, 6.76, 6.79], [-0.53, 4.66, 7.9], [4.44, 2.16, 7.6], [5.79, 0.13, 8.89], [1.5, 8.89, 8.45], [3.19, 6.91, 8.96], [1.76, 4.77, 9.51], [3.21, 2.63, 9.83], [1.69, 0.63, 10.58], [0.01, 9.36, 10.78], [-1.79, 7.27, 11.24], [0.02, 5.16, 11.69], [4.66, 2.84, 11.97], [-0.0, 0.85, 12.53], [1.76, 9.88, 12.96], [3.1, 7.73, 13.39], [1.55, 5.76, 13.94], [3.1, 3.43, 14.25], [1.34, 1.28, 14.68], [-0.0, 10.32, 15.11], [-1.55, 7.99, 15.42], [-0.0, 6.01, 15.97], [4.87, 3.86, 16.4], [-0.0, 1.71, 16.83], [1.55, 10.93, 17.38], [3.1, 8.6, 17.69], [1.34, 6.45, 18.12], [3.1, 4.29, 18.55], [1.55, 1.97, 18.87], [-0.0, 11.18, 19.41], [-1.34, 9.03, 19.84], [-0.0, 6.88, 20.27], [4.66, 4.9, 20.82], [-0.0, 2.57, 21.14], [4.44, 0.42, 21.57], [3.1, 9.46, 22.0], [1.55, 7.13, 22.31], [3.1, 5.16, 22.86], [1.76, 3.01, 23.29], [3.1, 0.86, 23.72], [-1.55, 10.07, 24.26], [-0.0, 7.74, 24.58], [4.44, 5.59, 25.01], [0.01, 3.44, 25.46], [4.68, 1.09, 25.7], [3.11, 10.32, 26.35], [1.78, 8.13, 26.75], [3.33, 6.05, 27.3], [1.64, 4.07, 27.63], [3.13, 1.67, 27.97], [-1.83, 10.8, 28.58], [-0.47, 8.37, 28.4], [-1.73, 6.31, 29.58], [-0.43, 4.23, 29.07], [4.68, 2.24, 30.12], [0.25, 0.55, 30.71], [0.63, 9.66, 54.65], [2.19, 8.72, 53.09], [0.63, 9.66, 51.53], [2.19, 8.73, 48.48], [0.64, 9.67, 46.92], [2.19, 8.73, 45.36], [0.64, 9.67, 42.23], [2.2, 8.73, 40.67], [0.64, 9.67, 39.11], [2.19, 8.77, 36.07], [0.63, 9.69, 34.51], [2.18, 8.73, 32.95], [2.19, 6.86, 54.65], [3.74, 5.92, 53.09], [2.19, 6.86, 51.53], [3.74, 5.93, 48.48], [2.19, 6.88, 46.92], [3.74, 5.93, 45.36], [2.2, 6.88, 42.23], [3.75, 5.94, 40.67], [2.2, 6.88, 39.11], [3.74, 5.97, 36.1], [2.19, 6.9, 34.54], [3.74, 5.94, 33.0], [-2.47, 9.66, 54.65], [-0.92, 8.72, 53.09], [-2.47, 9.66, 51.53], [-0.91, 8.73, 48.48], [-2.47, 9.67, 46.92], [-0.91, 8.73, 45.36], [-2.46, 9.67, 42.23], [-0.91, 8.73, 40.67], [-2.46, 9.67, 39.11], [-0.92, 8.76, 36.06], [-2.47, 9.68, 34.49], [-0.91, 8.74, 32.94], [-0.92, 6.86, 54.65], [0.63, 5.92, 53.09], [-0.92, 6.86, 51.53], [0.64, 5.93, 48.48], [-0.91, 6.88, 46.92], [0.64, 5.93, 45.36], [-0.91, 6.88, 42.23], [0.64, 5.94, 40.67], [-0.91, 6.88, 39.11], [0.64, 5.97, 36.1], [-0.91, 6.9, 34.53], [0.64, 5.94, 32.98], [0.63, 4.06, 54.65], [2.19, 3.12, 53.09], [0.63, 4.06, 51.53], [2.19, 3.14, 48.48], [0.64, 4.08, 46.92], [2.19, 3.14, 45.36], [0.64, 4.08, 42.23], [2.2, 3.14, 40.67], [0.64, 4.08, 39.11], [2.2, 3.13, 36.11], [0.65, 4.11, 34.57], [2.19, 3.18, 32.99], [3.74, 4.06, 54.65], [5.29, 3.12, 53.09], [3.74, 4.06, 51.53], [5.3, 3.14, 48.48], [3.74, 4.08, 46.92], [5.3, 3.14, 45.36], [3.75, 4.08, 42.23], [5.3, 3.14, 40.67], [3.75, 4.08, 39.11], [5.3, 3.14, 36.11], [3.74, 4.1, 34.56], [5.31, 3.2, 33.04], [5.29, 1.27, 54.65], [0.63, 0.32, 53.09], [5.29, 1.27, 51.53], [0.64, 0.34, 48.48], [5.3, 1.28, 46.92], [0.64, 0.34, 45.36], [5.3, 1.28, 42.23], [0.64, 0.34, 40.67], [5.3, 1.28, 39.11], [0.64, 0.35, 36.05], [5.29, 1.3, 34.52], [0.63, 0.37, 32.91], [2.19, 1.27, 54.65], [3.74, 0.32, 53.09], [2.19, 1.27, 51.53], [3.74, 0.34, 48.48], [2.19, 1.28, 46.92], [3.74, 0.34, 45.36], [2.2, 1.28, 42.23], [3.75, 0.34, 40.67], [2.2, 1.28, 39.11], [3.73, 0.35, 36.07], [2.19, 1.31, 34.51], [3.74, 0.36, 32.96]], "relaxed_positions_A": [[-1.68, 6.76, 6.79], [-0.53, 4.66, 7.9], [4.44, 2.16, 7.6], [5.79, 0.13, 8.89], [1.5, 8.89, 8.45], [3.19, 6.91, 8.96], [1.76, 4.77, 9.51], [3.21, 2.63, 9.83], [1.69, 0.63, 10.58], [0.01, 9.36, 10.78], [-1.79, 7.27, 11.24], [0.02, 5.16, 11.69], [4.66, 2.84, 11.97], [0.0, 0.85, 12.53], [1.76, 9.88, 12.96], [3.1, 7.73, 13.39], [1.55, 5.76, 13.94], [3.1, 3.43, 14.25], [1.34, 1.28, 14.68], [0.0, 10.32, 15.11], [-1.55, 7.99, 15.42], [0.0, 6.01, 15.97], [4.87, 3.86, 16.4], [0.0, 1.71, 16.83], [1.55, 10.93, 17.38], [3.1, 8.6, 17.69], [1.34, 6.45, 18.12], [3.1, 4.29, 18.55], [1.55, 1.97, 18.87], [0.0, 11.18, 19.41], [-1.34, 9.03, 19.84], [0.0, 6.88, 20.27], [4.66, 4.9, 20.82], [0.0, 2.57, 21.14], [4.44, 0.42, 21.57], [3.1, 9.46, 22.0], [1.55, 7.13, 22.31], [3.1, 5.16, 22.86], [1.76, 3.01, 23.29], [3.1, 0.86, 23.72], [-1.55, 10.07, 24.26], [0.0, 7.74, 24.58], [4.44, 5.59, 25.01], [0.02, 3.45, 25.45], [4.69, 1.09, 25.69], [3.11, 10.32, 26.35], [1.78, 8.14, 26.75], [3.28, 6.04, 27.27], [1.62, 4.06, 27.67], [3.13, 1.67, 27.94], [-1.82, 10.79, 28.57], [-0.42, 8.36, 28.44], [-1.76, 6.31, 29.54], [-0.44, 4.24, 29.1], [4.66, 2.24, 30.14], [0.25, 0.57, 30.7], [0.63, 9.71, 54.73], [2.18, 8.77, 53.18], [0.63, 9.71, 51.62], [2.18, 8.79, 48.57], [0.63, 9.73, 47.01], [2.18, 8.79, 45.45], [0.64, 9.73, 42.32], [2.19, 8.79, 40.76], [0.64, 9.73, 39.2], [2.19, 8.77, 36.06], [0.63, 9.69, 34.51], [2.18, 8.73, 32.94], [2.18, 6.91, 54.73], [3.73, 5.97, 53.18], [2.18, 6.91, 51.62], [3.74, 5.99, 48.57], [2.18, 6.93, 47.01], [3.74, 5.99, 45.45], [2.19, 6.93, 42.32], [3.74, 5.99, 40.76], [2.19, 6.93, 39.2], [3.74, 5.96, 36.1], [2.19, 6.9, 34.53], [3.74, 5.94, 32.99], [-2.48, 9.71, 54.73], [-0.93, 8.77, 53.18], [-2.48, 9.71, 51.62], [-0.92, 8.79, 48.57], [-2.47, 9.73, 47.01], [-0.92, 8.79, 45.45], [-2.47, 9.73, 42.32], [-0.92, 8.79, 40.76], [-2.47, 9.73, 39.2], [-0.92, 8.76, 36.06], [-2.47, 9.69, 34.48], [-0.91, 8.73, 32.94], [-0.92, 6.91, 54.73], [0.63, 5.97, 53.18], [-0.93, 6.91, 51.62], [0.63, 5.99, 48.57], [-0.92, 6.93, 47.01], [0.63, 5.99, 45.45], [-0.92, 6.93, 42.32], [0.64, 5.99, 40.76], [-0.92, 6.93, 39.2], [0.64, 5.97, 36.1], [-0.91, 6.89, 34.52], [0.64, 5.94, 32.98], [0.63, 4.12, 54.73], [2.18, 3.18, 53.18], [0.63, 4.12, 51.62], [2.18, 3.19, 48.57], [0.63, 4.13, 47.01], [2.18, 3.19, 45.45], [0.64, 4.13, 42.32], [2.19, 3.19, 40.76], [0.64, 4.13, 39.2], [2.2, 3.13, 36.1], [0.65, 4.11, 34.57], [2.19, 3.18, 32.97], [3.73, 4.12, 54.73], [5.28, 3.18, 53.18], [3.73, 4.12, 51.62], [5.29, 3.19, 48.57], [3.74, 4.13, 47.01], [5.29, 3.19, 45.45], [3.74, 4.13, 42.32], [5.29, 3.19, 40.76], [3.74, 4.13, 39.2], [5.3, 3.14, 36.11], [3.75, 4.1, 34.55], [5.32, 3.19, 33.02], [5.28, 1.32, 54.73], [0.63, 0.38, 53.18], [5.28, 1.32, 51.62], [0.63, 0.39, 48.57], [5.29, 1.34, 47.01], [0.63, 0.39, 45.45], [5.29, 1.34, 42.32], [0.64, 0.39, 40.76], [5.29, 1.34, 39.2], [0.64, 0.35, 36.04], [5.29, 1.31, 34.51], [0.62, 0.37, 32.9], [2.18, 1.32, 54.73], [3.73, 0.38, 53.18], [2.18, 1.32, 51.62], [3.74, 0.39, 48.57], [2.18, 1.34, 47.01], [3.74, 0.39, 45.45], [2.19, 1.34, 42.32], [3.74, 0.39, 40.76], [2.19, 1.34, 39.2], [3.74, 0.36, 36.06], [2.19, 1.31, 34.49], [3.74, 0.36, 32.95]], "largest_force_eV_per_A": 0.063}, "notes_on_the_results": {"warnings": ["Alone, the slab of CuInTe₂ has rearranged, moving an atom of Cu by 1.6 Å. Its bare levels are that slab's, and the work is measured against it."]}, "run_times": ["structure search with the learned potential PET-MAD and D3 (152 atoms): 281 s on 16 vCPUs (AMD EPYC).", "r²SCAN+rVV10 potentials and edges of a bulk crystal in our DFT code, 2 runs (6 to 8 atoms): 5 to 7 s each on 16 vCPUs (AMD EPYC, Intel Xeon).", "HSE06 band edges of a bulk crystal in our DFT code, 2 runs (6 to 8 atoms): 6 to 14 s each on 16 vCPUs (AMD EPYC).", "r²SCAN+rVV10 relaxation of a slab in our DFT code, 5 runs (56 to 152 atoms): 72 to 555 s each on 16 vCPUs (AMD EPYC).", "r²SCAN+rVV10 single point of a slab in our DFT code, 5 runs (56 to 152 atoms): 35 to 245 s each on 16 vCPUs (AMD EPYC)."]}